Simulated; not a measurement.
{"subject": "Segregation of Ta to the Σ7 (321)[-111] symmetric tilt boundary of Rh (fcc)", "series": ["Guests at the Σ7 (321)[-111] symmetric tilt boundary of Rh (fcc), in which the guest changes", "Ta at the grain boundaries of Rh (fcc), in which the boundary changes", "Ta at the Σ7 (321)[-111] symmetric tilt boundary of fcc metals, in which the host changes"], "method": "Plane-wave PAW r²SCAN, at a cutoff of 450 eV, with no spin–orbit coupling, zero-point energy or entropy. The periodic cell has 144 sites and one guest for every 0.81 nm² of the boundary, 8.5 Å from its images. Its size is fixed, and its second boundary, whose atoms are held, is 12.4 Å away. The learned potential PET-MAD proposed forms at the boundary from 22 starts. r²SCAN relaxed 6 of those forms, mostly the likeliest to be lowest. The perfect crystal, in a cell of 108 sites, was searched likewise. The starts had the guest both on sites and in holes, and an atom that it replaces goes to the perfect crystal. A guest beside a vacancy wasn't tried, and a large one may lie lower there. Relaxations ran to 0.015 eV/Å, looser than the program's default, on 5 k-points with a Gaussian smearing of 0.25 eV. Each energy is a single point on 29 k-points, at a smearing of 0.15 eV, with a search for lower electronic states, extrapolated to no smearing. In those the program solves a few k-points and interpolates to the rest, which isn't its default, and the search's trials take a coarser mesh. The other cells' meshes are about as dense. The other methods are such single points on r²SCAN's lowest structures, scaled to their own volume of Rh: PBEsol (360 eV, lengths × 0.9943) and RPBE (360 eV, lengths × 1.0142). Neighbours are an element's atoms up to 1.25 times as far as its nearest. A segregation energy is a form's energy less that of the guest's lowest form in the perfect crystal, so a negative one means that the boundary binds it. Whether the guest would dissolve or precipitate isn't tested.", "known_errors": "In our tests on 14 cases in metals, twice the area moved the lowest segregation energy by 0.04 eV on average (6% of the mean size, and at most 0.20 eV), and the change in the work of separation by 0.05 eV on average (5% of the mean size, and at most 0.39 eV). Harder searches on other potentials found a form over 0.05 eV lower, in the bulk or at the boundary, in none of 40 random cases, and on the faces in 1 of 40.", "lab_check": "This sort missed its lab check, of segregation energies in metals. Differences between guests' enthalpies in one metal were off by 0.43 eV, or 139% of their measured size. The median of three of our higher-energy boundaries stood for a polycrystal. Ours is the lowest site's energy at 0 K, while a measurement is made hot, and averages over many sites.", "clean_boundary": {"method": "r²SCAN", "crystal": "fcc", "sigma": 7, "disorientation_deg": 38.21, "energy_J_m2": 1.349, "excess_volume_A": 0.25, "work_of_separation_J_m2": 4.01, "roomiest_hole_radius_A": 2.13, "roomiest_hole_radius_in_the_bulk_A": 1.9, "repeat_in_coincidence_cells": 1, "found_by": "A search of 1,778 trials on interatomic potentials, ranked by the learned PET-MAD, varied the grains' slide, the boundary's number of atoms and its repeat, at the crystal's composition. r²SCAN relaxed the lowest candidates, and this is the lowest of those that ended soundly, or the simplest that ties with it."}, "in_the_perfect_crystal": [{"form": "in place of Rh", "r²SCAN": {"site_without_the_guest": {"neighbours": "12 Rh at a mean 2.69 Å", "Voronoi_volume_A3": 13.7}, "guest_to_neighbours_A": {"Rh": [2.69, 2.69, 2.69, 2.69, 2.69, 2.69, 2.69, 2.69, 2.69, 2.69, 2.69, 2.69]}, "guest_Voronoi_volume_A3": 13.7, "largest_move_of_the_host_A": 0.03, "guest_Bader_charge_e": 1.62}}], "at_the_boundary": [{"form": "in place of Rh, 1.9 Å from the plane", "such_places_per_nm2": 7.4, "r²SCAN": {"site_without_the_guest": {"neighbours": "12 Rh at a mean 2.74 Å", "Voronoi_volume_A3": 14.5}, "guest_to_neighbours_A": {"Rh": [2.63, 2.65, 2.66, 2.68, 2.7, 2.72, 2.73, 2.74, 2.74, 2.77, 2.87, 3.05]}, "guest_Voronoi_volume_A3": 14.8, "largest_move_of_the_host_A": 0.09, "guest_Bader_charge_e": 1.62, "segregation_energy_eV": -0.06}}, {"form": "in place of Rh, 3.4 Å from the plane", "such_places_per_nm2": 7.4, "r²SCAN": {"site_without_the_guest": {"neighbours": "12 Rh at a mean 2.70 Å", "Voronoi_volume_A3": 13.9}, "guest_to_neighbours_A": {"Rh": [2.68, 2.68, 2.68, 2.69, 2.69, 2.69, 2.7, 2.7, 2.71, 2.71, 2.72, 2.73]}, "guest_Voronoi_volume_A3": 13.9, "largest_move_of_the_host_A": 0.06, "guest_Bader_charge_e": 1.62, "segregation_energy_eV": 0.02}}, {"form": "in place of Rh, 0.8 Å from the plane (the roomiest site)", "such_places_per_nm2": 7.4, "r²SCAN": {"site_without_the_guest": {"neighbours": "10 Rh at a mean 2.68 Å", "Voronoi_volume_A3": 14.9}, "guest_to_neighbours_A": {"Rh": [2.5, 2.54, 2.62, 2.63, 2.65, 2.69, 2.74, 2.86, 2.97, 3.0, 3.05]}, "guest_Voronoi_volume_A3": 15.3, "largest_move_of_the_host_A": 0.07, "guest_Bader_charge_e": 1.62, "segregation_energy_eV": 0.03}}, {"form": "in place of Rh, 3.0 Å from the plane (the tightest site)", "such_places_per_nm2": 7.4, "r²SCAN": {"site_without_the_guest": {"neighbours": "12 Rh at a mean 2.67 Å", "Voronoi_volume_A3": 13.5}, "guest_to_neighbours_A": {"Rh": [2.61, 2.63, 2.66, 2.67, 2.68, 2.69, 2.69, 2.7, 2.7, 2.71, 2.71, 2.71]}, "guest_Voronoi_volume_A3": 13.6, "largest_move_of_the_host_A": 0.07, "guest_Bader_charge_e": 1.61, "segregation_energy_eV": 0.05}}, {"form": "in place of Rh, 2.4 Å from the plane", "such_places_per_nm2": 7.4, "r²SCAN": {"site_without_the_guest": {"neighbours": "11 Rh at a mean 2.67 Å", "Voronoi_volume_A3": 14.2}, "guest_to_neighbours_A": {"Rh": [2.6, 2.62, 2.64, 2.67, 2.67, 2.7, 2.71, 2.71, 2.72, 2.72, 2.75]}, "guest_Voronoi_volume_A3": 14.4, "largest_move_of_the_host_A": 0.09, "guest_Bader_charge_e": 1.61, "segregation_energy_eV": 0.18}}, {"form": "in place of Rh, 1.4 Å from the plane", "such_places_per_nm2": 7.4, "r²SCAN": {"site_without_the_guest": {"neighbours": "11 Rh at a mean 2.69 Å", "Voronoi_volume_A3": 14.5}, "guest_to_neighbours_A": {"Rh": [2.57, 2.62, 2.64, 2.66, 2.71, 2.72, 2.72, 2.75, 2.75, 2.75, 2.94]}, "guest_Voronoi_volume_A3": 14.8, "largest_move_of_the_host_A": 0.07, "guest_Bader_charge_e": 1.58, "segregation_energy_eV": 0.32}}], "lowest_form": {"segregation_energy_eV": {"r²SCAN": -0.06, "PBEsol": -0.12, "RPBE": -0.05}, "agreement": "In r²SCAN and PBEsol the boundary binds the guest. In RPBE the value is within 0.05 eV of zero. They span 0.07 eV, or 58% of the largest."}, "cohesion": {"method": "The cell is parted at the weakest cut that was found for the clean boundary (others may be as weak) by 13 Å of vacuum, with a dipole correction, and relaxed. The change in the work of separation is the guest's energy on the faces less that in its lowest form at the boundary (Rice and Wang's measure), so a positive one strengthens it and a negative one embrittles it. This is ideal brittle parting, with no plasticity, and it matters only as far as the guest gathers there. r²SCAN relaxed 4 of the potential's forms on the faces.", "lab_check": "This sort passed its lab check, of the sign of a guest's effect on cohesion in metals. Most of those measurements are loose, and the size of the change is unchecked.", "doubts": ["Some of these results are doubtful; see the notes after them."], "with_the_guest_in_its_lowest_form_on_or_just_under_either_face": {"form": "in place of Rh, 2.3 Å beneath the outermost plane of a face", "r²SCAN": {"site_without_the_guest": {"neighbours": "12 Rh at a mean 2.67 Å", "Voronoi_volume_A3": 13.5}, "guest_to_neighbours_A": {"Rh": [2.53, 2.61, 2.64, 2.69, 2.69, 2.69, 2.7, 2.71, 2.72, 2.72, 2.75, 2.76]}, "guest_Voronoi_volume_A3": 13.6, "largest_move_of_the_host_A": 0.07, "guest_Bader_charge_e": 1.66, "change_in_work_function_eV": -0.01, "segregation_energy_eV": -0.32}, "change_in_work_of_separation_eV_per_guest": {"r²SCAN": -0.26, "PBEsol": -0.21, "RPBE": -0.24}, "at_this_coverage": {"r²SCAN": {"J_m2": -0.05, "percent_of_the_clean_work": -1.3}}, "agreement": "The methods agree on the sign. In r²SCAN, PBEsol and RPBE it lowers the work of separation of the boundary. They span 0.05 eV, or 19% of the largest."}, "with_the_guest_left_where_that_cut_finds_it": "That cut misses the guest, which stays 1.3 Å under a face.", "notes_on_the_results": {"doubts": ["In r²SCAN, on the faces, the cell without the guest is magnetic, which may be an artefact."]}}, "structure": {"about": "The lowest form at the boundary, relaxed in r²SCAN, in Å, from the guest outwards. The boundary is normal to z.", "cell": [[8.777, -4.105, 0.0], [2.194, 8.21, 0.0], [0.0, 0.0, 24.875]], "atoms": "Ta 0.00 0.00 0.00; Rh -0.05 -2.59 0.40; Rh -1.14 0.31 2.37; Rh 2.29 0.30 1.30; Rh 2.15 -1.46 -0.64; Rh -0.06 2.63 -0.63; Rh 2.16 1.19 -1.15; Rh -2.21 -0.27 -1.58; Rh -0.04 -1.73 -2.12; Rh -2.22 1.55 0.42; Rh -0.04 0.88 -2.63; Rh -2.36 -1.33 0.94; Rh 0.88 -1.31 2.61; Rh 2.02 2.76 0.96; Rh 1.02 1.53 3.16; Rh -2.23 -2.89 -1.16; Rh 2.14 -0.57 -3.17; Rh -2.23 2.35 -2.14; Rh -1.29 2.80 2.67; Rh 4.23 -1.34 0.95; Rh -4.37 0.29 1.27; Rh 0.03 4.39 1.28; Rh 1.10 -3.82 2.33; Rh 2.18 -4.08 -0.11; Rh -1.19 -1.47 4.23; Rh 4.36 -0.28 -1.61; Rh 4.37 1.56 0.40; Rh 2.14 -3.21 -2.64; Rh -0.04 -4.39 -1.62; Rh -2.21 4.13 -0.10; Rh -4.39 1.18 -1.15; Rh -4.43 -1.46 -0.64; Rh 2.14 2.07 -3.67; Rh -0.05 3.53 -3.17; Rh -2.24 0.60 -4.15; Rh -2.24 -2.03 -3.67; Rh -0.06 -0.88 -4.68; Rh 3.24 0.01 3.73; Rh -3.37 0.01 3.72; Rh -1.17 1.20 4.77; Rh 3.22 -2.56 3.17; Rh -3.36 -2.57 3.18; Rh 1.02 -0.28 5.20; Rh 4.37 2.38 -2.15; Rh -0.05 -3.52 -4.17; Rh -0.05 1.76 -5.20; Rh -4.45 -0.57 -3.19; Rh 1.05 4.12 3.70; Rh 1.02 -2.91 4.74; Rh 3.21 2.64 4.23; Rh -3.30 4.40 2.32; Rh -3.38 2.63 4.23; Rh 4.34 -2.03 -3.67; Rh 4.34 0.60 -4.15; Rh 2.14 -2.35 -5.17; Rh 2.14 0.30 -5.67; Rh -2.24 4.99 -2.65; Rh -2.25 3.22 -4.69; Rh 1.02 2.35 5.73; Rh -1.17 3.83 5.22; Rh -2.24 -1.16 -6.19; Rh 3.11 -5.43 2.64; Rh 3.21 -1.75 5.74; Rh -3.37 -1.75 5.75; Rh -1.18 -0.57 6.77; Rh 3.21 0.89 6.25; Rh -1.18 -3.22 6.25; Rh -3.38 0.89 6.25; Rh 2.14 -4.98 -4.70; Rh -0.05 4.41 -5.68; Rh 2.15 2.94 -6.20; Rh -0.06 -2.62 -6.71; Rh -4.43 -2.35 -5.18; Rh -4.44 0.30 -5.68; Rh -2.25 1.48 -6.71; Rh -0.07 0.00 -7.23; Rh 3.21 -4.38 5.22; Rh 1.02 -2.03 7.27; Rh 4.34 -1.16 -6.20; Rh -1.18 2.08 7.28; Rh 1.03 0.60 7.75; Rh -3.36 5.30 4.75; Rh 2.13 -1.46 -7.69; Rh 4.34 1.48 -6.71; Rh -0.07 2.64 -7.70; Rh 1.02 -4.67 6.77; Rh -3.37 3.54 6.77; Rh 2.14 1.20 -8.21; Rh 2.13 -4.10 -7.24; Rh -2.26 4.11 -7.23; Rh 3.21 -0.88 8.29; Rh 1.02 3.23 8.29; Rh -3.37 -0.88 8.29; Rh -2.25 -2.91 -8.22; Rh -4.45 -1.47 -7.69; Rh -2.29 -0.29 -8.74; Rh 3.22 -3.50 7.76; Rh -1.17 4.71 7.76; Rh -1.17 -2.35 8.77; Rh 5.41 2.07 7.27; Rh -1.17 0.30 9.28; Rh -4.44 1.20 -8.22; Rh -0.07 -1.81 -9.26; Rh 3.22 1.76 8.77; Rh -3.36 1.76 8.78; Rh 4.29 -0.29 -8.74; Rh -0.10 -4.39 -8.74; Rh -2.27 2.29 -9.26; Rh 0.05 1.05 -9.79; Rh 1.03 -1.16 9.80; Rh 1.03 -3.81 9.27; Rh -1.17 2.94 9.80; Rh 2.05 -0.57 -10.11; Rh 1.03 1.48 10.30; Rh 4.32 2.29 -9.26; Rh 2.24 -3.06 -9.79; Rh -0.14 3.54 -10.11; Rh -3.36 4.40 9.28; Rh -4.53 -0.57 -10.11; Rh 3.22 -2.63 10.30; Rh -3.36 -2.63 10.31; Rh -1.24 -0.57 -11.16; Rh -2.15 5.15 -9.79; Rh 3.21 0.01 10.83; Rh -3.37 0.01 10.83; Rh -1.17 -1.47 11.29; Rh 3.22 -5.27 9.80; Rh 1.02 4.11 10.83; Rh -1.16 1.20 11.81; Rh -1.05 -3.06 -11.48; Rh -3.25 1.05 -11.48; Rh 3.34 1.05 -11.48; Rh 3.21 2.64 11.29; Rh -3.37 2.64 11.29; Rh 0.96 -4.68 -11.16; Rh -3.43 3.54 -11.16; Rh 1.03 -2.91 11.81; Rh 1.02 2.29 -12.02; Rh 1.00 -0.29 12.33; Rh 3.22 -1.81 -12.02; Rh -3.36 -1.81 -12.02; Rh -1.19 3.82 12.33; Rh -3.35 5.30 11.81; Rh 3.19 -4.39 12.33"}, "run_times": ["relaxations with the learned potential PET-MAD, which propose the guest's sites, 3 runs (108 to 144 atoms): 137 to 188 s each on 16 vCPUs (AMD EPYC).", "r²SCAN relaxation, 12 runs (108 to 144 atoms): 100 to 761 s each on 8 vCPUs (AMD EPYC, AMD EPYC 9755, Intel Xeon).", "r²SCAN single point, with a search for lower electronic states, in the DFT code, 3 runs (108 to 144 atoms): 33 to 125 s each on one H200.", "r²SCAN single point, with a search for lower electronic states, in the DFT code, 6 runs (108 to 144 atoms): 37 to 182 s each on one H100.", "PBEsol stresses of the perfect crystal, for its lattice, in the DFT code (1 atoms): 6 s on 16 vCPUs (AMD EPYC).", "PBEsol single point, with a search for lower electronic states, in the DFT code, 2 runs (108 atoms): 144 to 240 s each on 8 vCPUs (AMD EPYC).", "RPBE stresses of the perfect crystal, for its lattice, in the DFT code (1 atoms): 5 s on 16 vCPUs (AMD EPYC).", "RPBE single point, with a search for lower electronic states, in the DFT code, 2 runs (108 atoms): 247 to 378 s each on 8 vCPUs (AMD EPYC).", "r²SCAN single point, with a search for lower electronic states, in the DFT code, 7 runs (144 atoms): 905 to 2,780 s each on 16 vCPUs (AMD EPYC, AMD EPYC 9755, Intel Xeon).", "PBEsol single point, with a search for lower electronic states, in the DFT code (144 atoms): 392 s on 16 vCPUs (Intel Xeon).", "PBEsol single point, with a search for lower electronic states, in the DFT code, 2 runs (144 atoms): 23 to 34 s each on one H200.", "RPBE single point, with a search for lower electronic states, in the DFT code (144 atoms): 1,096 s on 16 vCPUs (Intel Xeon).", "RPBE single point, with a search for lower electronic states, in the DFT code, 2 runs (144 atoms): 36 to 40 s each on one H200.", "r²SCAN relaxation, 2 runs (144 atoms): 874 to 1,046 s each on 16 vCPUs (AMD EPYC, Intel Xeon).", "r²SCAN relaxation, in which at least one calculation stopped for want of memory, 4 runs: 340 to 968 s each on 16 vCPUs (Intel Xeon).", "r²SCAN relaxation, 4 runs (144 atoms): 540 to 932 s each on 32 vCPUs (AMD EPYC).", "r²SCAN relaxation (144 atoms): 22 s on one H200.", "r²SCAN relaxation, 2 runs (144 atoms): 27 s each on one H100.", "PBEsol single point, with a search for lower electronic states, in the DFT code, 2 runs (144 atoms): 25 to 37 s each on one H100.", "RPBE single point, with a search for lower electronic states, in the DFT code, 2 runs (144 atoms): 33 to 44 s each on one H100."]}